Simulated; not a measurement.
{"series": "Ge in place of Al at the dislocations of Al", "what_changes": "the dislocation", "about": "These values are gathered from the members' own records, and the series may have further members that aren't given here. A pair of members is compared in the methods that have both. The methods disagree on it if two put it in opposite orders, each by more than any stated margin, and it's otherwise too close to tell if one is within that margin. Signs are counted likewise. A percentage is null where the mean size is within the margin. Agreement between methods doesn't show that they're right.", "quantities": [{"quantity": "the binding energy at the best place found, in eV (positive for attraction)", "methods_and_checks": ["Plane-wave PAW DFT, on periodic arrays of dislocations 1 to 4 nm apart. PBEsol relaxed the structures, or RPBE those of Fe, Co and Ni, and the other methods are single points. This kind of calculation narrowly missed its check against measurements. r²SCAN gave 9 of 13 bindings within a factor of 1.5 (median error 18%), while H in Al, N in Fe, O in Ta and Ag in Al were 36 to 70% too weak. Differences between like cases had 13 of 16 signs right, but a median error of 53%, where 50% was allowed. That covers only the hosts Al, Fe, Ni, Cu, Ag, Ta and W."], "members": [{"member": "1/2⟨110⟩ 60° dislocation", "PBEsol": 0.14, "r²SCAN": 0.18, "RPBE": 0.15}, {"member": "1/2⟨110⟩ edge dislocation", "PBEsol": 0.13, "r²SCAN": 0.17, "RPBE": 0.15}], "agreement": {"margin": 0.03, "all methods": {"on_each_member's_sign": {"agree": 2, "disagree": 0}, "on_each_pair's_order": {"agree": 0, "disagree": 0, "too_close_to_tell": 1}}, "r²SCAN against PBEsol": {"on_each_member's_sign": {"agree": 2, "disagree": 0}, "on_each_pair's_order": {"agree": 0, "disagree": 0, "too_close_to_tell": 1}, "mean_difference": 0.04, "mean_absolute_difference_as_percent_of_the_mean_size": 29.6, "mean_absolute_difference_in_changes_between_members_as_percent_of_their_mean_size": null}, "RPBE against PBEsol": {"on_each_member's_sign": {"agree": 2, "disagree": 0}, "on_each_pair's_order": {"agree": 0, "disagree": 0, "too_close_to_tell": 1}, "mean_difference": 0.015, "mean_absolute_difference_as_percent_of_the_mean_size": 11.1, "mean_absolute_difference_in_changes_between_members_as_percent_of_their_mean_size": null}}}]}